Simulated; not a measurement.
{"material": "R-3m NaLuS₂(10-14) on P2₁3 ZrOS(110)", "family": "junctions of semiconductors and insulators", "design": {"substrate": "ZrOS", "film": "NaLuS2", "fit": 1}, "method": "One abrupt interface between two stoichiometric slabs in vacuum, at 0 K, with the film strained to the substrate. Indices are on the axes of each space group's standard setting. Each crystal was relaxed beforehand in r²SCAN+rVV10 in VASP. The learned potential PET-MAD ranked its faces and endings, and with D3 chose the arrangement, and but for magnetic metals and some other magnets set the film's thinning and inner displacements and each slab's far face, which DFT holds as they are. r²SCAN+rVV10 in our DFT code (PAW, 480 eV, dipole correction) relaxed up to 6 Å on each side of the interface, and the same atoms of each slab alone, for up to three pairs of endings. The values are those of the pair with the highest work of separation less the cost of its two cuts, which is the potential's less what the bare slabs gain in DFT. Band edges are those of the unstrained bulk crystals in HSE06, plus any spin–orbit shift from r²SCAN in VASP, lined up by the atoms' potentials in each slab's middle, and followed to the interface along any field there.", "check_against_measurements": {"summary": "The valence offsets were compared with published measurements on 103 pairs, whatever face was measured, and the conduction offsets on 40, many of them derived from measured gaps. They were 0.91 and 0.93 eV off (root mean square). Half of the valence offsets were within 0.38 eV, but 19 missed by over 1 eV, and the worst by 3.9 eV. Sorted afterwards, those with a face that is said to be made neutral by a partly filled plane, or with a warning of a field, did no better than predicting no change, and those with a gap of over 6 eV were about 1.2 eV off. The work and the dipole are unchecked. About a fifth of the library was added after this comparison: most of its magnets, ordered alloys and semimetals, every crystal of over 24 atoms, and those with Pr, Nd or a noble gas.", "properties": {"valence offset": {"bar": "missed, with a mean error in a change of 0.92 eV, against a bar of 0.35 and 1.76 for predicting no change", "least_change_taken_as_resolved": "0.95 eV"}, "conduction offset": {"bar": "missed, with a mean error in a change of 0.70 eV, against a bar of 0.35 and 1.42 for predicting no change", "least_change_taken_as_resolved": "0.95 eV"}}}, "known_limit": "Where our DFT code holds a lanthanide's 4f shell in the core, it uses pslibrary's PAW files with an added f projector. That projector was set by agreement with VASP, so a repeat in VASP isn't wholly independent.", "warnings": ["The 4f electrons of Lu are held in the core, as for a trivalent atom, by pslibrary's PAW files with an added f projector that was set by agreement with VASP.", "Nothing tests how far the two crystals would react in time, or whether this interface could be grown. Other faces, endings or oxygen contents can give very different values."], "substrate": {"formula": "ZrOS", "space_group": "P2_13", "lattice_lengths_A": [5.708, 5.708, 5.708], "face": "(110)", "cells_in_the_ending": 1, "outer_planes_before_relaxing": "S, ZrOS at 0.7 Å, ZrO at 1.3 Å, ZrO at 2.0 Å", "on_the_relaxed_bare_face": "each element's outermost atom lies at a depth of 0.0 Å for S, 0.8 Å for O and 1.0 Å for Zr", "hse06_gap_eV": 3.48, "r2scan_rvv10_gap_without_spin_orbit_coupling_eV": 2.82, "spin_orbit_coupling_included": true, "bare_ionisation_energy_eV": 7.02, "bare_electron_affinity_eV": 3.54}, "film": {"formula": "NaLuS2", "space_group": "R-3m", "lattice_lengths_A": [3.865, 3.865, 19.616], "face": "(10-14)", "cells_in_the_ending": 1, "outer_planes_before_relaxing": "NaLuS₂, NaLuS₂ at 2.9 Å", "on_the_relaxed_bare_face": "each element's outermost atom lies at a depth of 0.0 Å for S, 0.1 Å for Na and 0.3 Å for Lu", "note": "The lattice lengths are the unstrained crystal's, and the bare levels the strained film's.", "hse06_gap_eV": 3.25, "r2scan_rvv10_gap_without_spin_orbit_coupling_eV": 2.73, "spin_orbit_coupling_included": true, "bare_ionisation_energy_eV": 5.74, "bare_electron_affinity_eV": 2.49}, "fit": "3 cells of NaLuS₂(10-14) on 2 of ZrOS(110), with [20-2-1] along [1-10], in 92.2 Å² and 204 atoms; the film is strained by +2.0% and −1.5% in the plane and +0.0% along its normal", "values": {"valence_offset_eV": 0.58, "conduction_offset_eV": 0.34, "work_of_separation_J_per_m2": 0.89, "shortest_distance_across_A": 2.29, "interface_dipole_eV": -0.7, "alignment": "staggered (type II), with the lower conduction edge in ZrOS and the higher valence edge in NaLuS₂"}, "standard_errors": {}, "definitions": {"valence_offset_eV": "The film's valence edge less the substrate's.", "conduction_offset_eV": "The film's conduction edge less the substrate's.", "work_of_separation_J_per_m2": "The energy to part the interface into two relaxed slabs, with the film still strained.", "shortest_distance_across_A": "The shortest distance between an atom of the substrate and one of the film.", "interface_dipole_eV": "How far joining raises the film's levels against the substrate's, from where a common vacuum level puts them."}, "search": ["the learned potential PET-MAD, with D3's dispersion, relaxed 32 placings, and has a work of separation of 0.94 J/m² for this one", "ZrOS ends, before relaxing and in one cell of its face, in S, ZrOS at 0.7 Å, ZrO at 1.3 Å, ZrO at 2.0 Å", "NaLuS₂ ends, before relaxing and in one cell of its face, in NaLuS₂, NaLuS₂ at 2.9 Å"], "other_endings": [], "bonding": "shortest distance across 2.29 Å (Lu–O, the film's atom first); contacts within 1.17 times their covalent radii and 0.7 Å of both atoms' shortest: Lu–O 1.1 per nm² at 2.29 Å, Lu–S 3.3 per nm² at 2.55–2.80 Å, S–Zr 2.2 per nm² at 2.61 Å, Na–S 2.2 per nm² at 2.80–2.95 Å", "structure": {"cell_A": [[0.0, 8.072, 0.0], [-11.416, 0.0, 0.0], [0.0, 0.0, 51.84]], "symbols": "S Zr O S Zr O O Zr Zr O S S S Zr O S Zr O O Zr Zr O S S S Zr O S Zr O O Zr Zr O S S S Zr O S Zr O O Zr Zr O S S S Zr O S Zr O O Zr Zr O S S S Zr O S Zr O O Zr Zr O S S S Zr O S Zr O O Zr Zr O S S S Zr O S Zr O O Zr Zr O S S S Zr O S Zr O O Zr Zr O S S S Zr O S Zr O O Zr Zr O S S S Na Lu S S Na Lu S S Na Lu S S Na Lu S S Na Lu S S Na Lu S S Na Lu S S Na Lu S S Na Lu S S Na Lu S S Na Lu S S Na Lu S S Na Lu S S Na Lu S S Na Lu S S Na Lu S S Na Lu S S Na Lu S S Na Lu S S Na Lu S S Na Lu S", "substrate_atoms": 120, "positions_from_the_learned_potential_A": [[-0.58, 6.31, 6.74], [-0.98, 0.52, 7.76], [-3.36, 5.16, 7.51], [-5.43, 2.59, 7.23], [-1.86, 4.04, 8.07], [-2.5, 1.99, 8.05], [-5.07, 8.05, 8.78], [-4.64, 5.97, 8.78], [-3.89, 1.51, 9.48], [-0.54, 4.8, 9.45], [-2.39, 7.42, 9.53], [-3.32, 4.02, 10.18], [-0.5, 2.03, 10.79], [-1.0, 4.63, 11.49], [-3.4, 1.27, 11.5], [-5.23, 6.72, 11.49], [-1.83, 0.0, 12.07], [-2.31, 6.05, 12.26], [-5.17, 4.04, 12.75], [-4.69, 2.02, 12.94], [-3.88, 5.48, 13.51], [-0.54, 0.76, 13.51], [-2.38, 3.37, 13.51], [-3.33, 0.0, 14.18], [-0.47, 6.05, 14.86], [-1.02, 0.57, 15.53], [-3.39, 5.29, 15.53], [-5.24, 2.69, 15.53], [-1.83, 4.04, 16.1], [-2.31, 2.02, 16.3], [-5.17, 0.0, 16.79], [-4.69, 6.05, 16.98], [-3.88, 1.45, 17.55], [-0.54, 4.8, 17.55], [-2.38, 7.4, 17.55], [-3.33, 4.04, 18.22], [-0.47, 2.02, 18.9], [-1.02, 4.61, 19.57], [-3.39, 1.25, 19.57], [-5.24, 6.72, 19.57], [-1.83, 0.0, 20.14], [-2.31, 6.05, 20.33], [-5.17, 4.04, 20.82], [-4.69, 2.01, 21.0], [-3.88, 5.48, 21.52], [-0.55, 0.74, 21.59], [-2.37, 3.35, 21.58], [-3.36, 0.01, 22.28], [-0.48, 6.04, 22.94], [-1.06, 0.53, 23.6], [-3.4, 5.28, 23.52], [-5.2, 2.63, 23.61], [-1.83, 4.08, 24.17], [-2.22, 2.03, 24.47], [-5.36, 0.04, 25.13], [-4.73, 6.1, 24.89], [-3.83, 1.42, 25.56], [-0.63, 4.74, 25.7], [-2.5, 7.39, 25.63], [-3.53, 4.02, 26.12], [-6.29, 6.31, 6.74], [-6.69, 0.52, 7.76], [-9.07, 5.16, 7.51], [-11.14, 2.59, 7.23], [-7.57, 4.04, 8.07], [-8.2, 1.99, 8.05], [-10.78, 8.05, 8.78], [-10.35, 5.97, 8.78], [-9.59, 1.51, 9.48], [-6.25, 4.8, 9.45], [-8.1, 7.42, 9.53], [-9.03, 4.02, 10.18], [-6.21, 2.03, 10.79], [-6.71, 4.63, 11.49], [-9.11, 1.27, 11.5], [-10.94, 6.72, 11.49], [-7.54, 0.0, 12.07], [-8.02, 6.05, 12.26], [-10.88, 4.04, 12.75], [-10.39, 2.02, 12.94], [-9.58, 5.48, 13.51], [-6.25, 0.76, 13.51], [-8.09, 3.37, 13.51], [-9.03, 0.0, 14.18], [-6.18, 6.05, 14.86], [-6.73, 0.57, 15.53], [-9.1, 5.29, 15.53], [-10.94, 2.69, 15.53], [-7.54, 4.04, 16.1], [-8.02, 2.02, 16.3], [-10.88, 0.0, 16.79], [-10.39, 6.05, 16.98], [-9.58, 1.45, 17.55], [-6.25, 4.8, 17.55], [-8.09, 7.4, 17.55], [-9.03, 4.04, 18.22], [-6.18, 2.02, 18.9], [-6.73, 4.61, 19.57], [-9.1, 1.25, 19.57], [-10.94, 6.72, 19.57], [-7.54, 0.0, 20.14], [-8.02, 6.05, 20.33], [-10.88, 4.04, 20.82], [-10.4, 2.01, 21.0], [-9.58, 5.48, 21.57], [-6.28, 0.79, 21.61], [-8.09, 3.38, 21.59], [-9.06, 0.02, 22.28], [-6.2, 6.13, 22.84], [-6.78, 0.59, 23.64], [-9.13, 5.34, 23.58], [-10.96, 2.65, 23.58], [-7.45, 4.12, 24.16], [-7.96, 2.06, 24.43], [-11.08, 0.01, 25.05], [-10.46, 6.02, 25.04], [-9.66, 1.49, 25.51], [-6.2, 4.93, 25.49], [-8.33, 7.47, 25.73], [-9.1, 4.06, 26.04], [-6.96, 0.98, 45.1], [-8.86, 3.14, 44.99], [-8.86, 7.31, 44.78], [-6.96, 5.4, 44.89], [-8.86, 7.16, 42.21], [-6.96, 1.26, 42.23], [-6.96, 5.25, 42.22], [-8.86, 3.38, 42.13], [-6.96, 5.22, 39.52], [-8.86, 7.38, 39.44], [-8.86, 3.35, 39.44], [-6.96, 1.47, 39.35], [-8.86, 3.3, 36.76], [-6.96, 5.46, 36.67], [-6.96, 1.42, 36.67], [-8.86, 7.62, 36.59], [-6.96, 1.37, 33.99], [-8.86, 3.54, 33.91], [-8.86, 7.57, 33.91], [-6.96, 5.7, 33.82], [-8.86, 7.55, 31.24], [-6.94, 1.64, 31.09], [-6.95, 5.66, 31.16], [-8.89, 3.77, 31.14], [-6.95, 5.64, 28.56], [-5.2, 7.82, 28.5], [-5.05, 3.82, 28.38], [-6.92, 1.98, 28.18], [-10.76, 0.98, 45.1], [-1.25, 3.14, 44.99], [-1.25, 7.31, 44.78], [-10.76, 5.4, 44.89], [-1.25, 7.16, 42.21], [-10.76, 1.26, 42.23], [-10.76, 5.25, 42.22], [-1.25, 3.38, 42.13], [-10.76, 5.22, 39.52], [-1.25, 7.38, 39.44], [-1.25, 3.35, 39.44], [-10.76, 1.47, 39.35], [-1.25, 3.3, 36.76], [-10.76, 5.46, 36.67], [-10.76, 1.42, 36.67], [-1.25, 7.62, 36.59], [-10.76, 1.37, 33.99], [-1.25, 3.54, 33.91], [-1.25, 7.57, 33.91], [-10.76, 5.7, 33.82], [-1.25, 7.57, 31.24], [-10.81, 1.63, 31.06], [-10.81, 5.66, 31.09], [-1.23, 3.78, 30.81], [-10.74, 5.75, 28.43], [-8.75, 7.8, 28.45], [-8.81, 3.75, 28.53], [-10.77, 1.92, 27.87], [-3.15, 0.98, 45.1], [-5.05, 3.14, 44.99], [-5.05, 7.31, 44.78], [-3.15, 5.4, 44.89], [-5.06, 7.16, 42.21], [-3.15, 1.26, 42.23], [-3.15, 5.25, 42.22], [-5.06, 3.38, 42.13], [-3.15, 5.22, 39.52], [-5.06, 7.38, 39.44], [-5.06, 3.35, 39.44], [-3.15, 1.47, 39.35], [-5.06, 3.3, 36.76], [-3.15, 5.46, 36.67], [-3.15, 1.42, 36.67], [-5.06, 7.62, 36.59], [-3.15, 1.37, 33.99], [-5.06, 3.54, 33.91], [-5.06, 7.57, 33.91], [-3.15, 5.7, 33.82], [-5.06, 7.54, 31.27], [-3.13, 1.62, 31.04], [-3.11, 5.63, 31.14], [-5.03, 3.76, 31.05], [-3.19, 5.8, 28.59], [-1.27, 7.85, 28.23], [-1.29, 4.08, 27.79], [-3.25, 1.76, 28.11]], "relaxed_positions_A": [[-0.58, 6.31, 6.74], [-0.98, 0.52, 7.76], [-3.36, 5.16, 7.51], [-5.43, 2.59, 7.23], [-1.86, 4.04, 8.07], [-2.5, 1.99, 8.05], [-5.07, 8.05, 8.78], [-4.64, 5.97, 8.78], [-3.89, 1.51, 9.48], [-0.54, 4.8, 9.45], [-2.39, 7.42, 9.53], [-3.32, 4.02, 10.18], [-0.5, 2.03, 10.79], [-1.0, 4.63, 11.49], [-3.4, 1.27, 11.5], [-5.23, 6.72, 11.49], [-1.83, 0.0, 12.07], [-2.31, 6.05, 12.26], [-5.17, 4.04, 12.75], [-4.69, 2.02, 12.94], [-3.88, 5.48, 13.51], [-0.54, 0.76, 13.51], [-2.38, 3.37, 13.51], [-3.33, 0.0, 14.18], [-0.47, 6.05, 14.86], [-1.02, 0.57, 15.53], [-3.39, 5.29, 15.53], [-5.24, 2.69, 15.53], [-1.83, 4.04, 16.1], [-2.31, 2.02, 16.3], [-5.17, 0.0, 16.79], [-4.69, 6.05, 16.98], [-3.88, 1.45, 17.55], [-0.54, 4.8, 17.55], [-2.38, 7.4, 17.55], [-3.33, 4.04, 18.22], [-0.47, 2.02, 18.9], [-1.02, 4.61, 19.57], [-3.39, 1.25, 19.57], [-5.24, 6.72, 19.57], [-1.83, 0.0, 20.14], [-2.31, 6.05, 20.33], [-5.17, 4.04, 20.82], [-4.7, 2.01, 21.02], [-3.87, 5.47, 21.54], [-0.55, 0.74, 21.58], [-2.37, 3.35, 21.58], [-3.35, 0.0, 22.27], [-0.48, 6.04, 22.96], [-1.04, 0.52, 23.61], [-3.39, 5.28, 23.52], [-5.19, 2.63, 23.61], [-1.82, 4.07, 24.19], [-2.21, 2.02, 24.44], [-5.31, 0.03, 25.1], [-4.7, 6.08, 24.9], [-3.8, 1.42, 25.58], [-0.61, 4.73, 25.71], [-2.47, 7.38, 25.64], [-3.51, 4.01, 26.12], [-6.29, 6.31, 6.74], [-6.69, 0.52, 7.76], [-9.07, 5.16, 7.51], [-11.14, 2.59, 7.23], [-7.57, 4.04, 8.07], [-8.2, 1.99, 8.05], [-10.78, 8.05, 8.78], [-10.35, 5.97, 8.78], [-9.59, 1.51, 9.48], [-6.25, 4.8, 9.45], [-8.1, 7.42, 9.53], [-9.03, 4.02, 10.18], [-6.21, 2.03, 10.79], [-6.71, 4.63, 11.49], [-9.11, 1.27, 11.5], [-10.94, 6.72, 11.49], [-7.54, 0.0, 12.07], [-8.02, 6.05, 12.26], [-10.88, 4.04, 12.75], [-10.39, 2.02, 12.94], [-9.58, 5.48, 13.51], [-6.25, 0.76, 13.51], [-8.09, 3.37, 13.51], [-9.03, 0.0, 14.18], [-6.18, 6.05, 14.86], [-6.73, 0.57, 15.53], [-9.1, 5.29, 15.53], [-10.94, 2.69, 15.53], [-7.54, 4.04, 16.1], [-8.02, 2.02, 16.3], [-10.88, 0.0, 16.79], [-10.39, 6.05, 16.98], [-9.58, 1.45, 17.55], [-6.25, 4.8, 17.55], [-8.09, 7.4, 17.55], [-9.03, 4.04, 18.22], [-6.18, 2.02, 18.9], [-6.73, 4.61, 19.57], [-9.1, 1.25, 19.57], [-10.94, 6.72, 19.57], [-7.54, 0.0, 20.14], [-8.02, 6.05, 20.33], [-10.88, 4.04, 20.82], [-10.4, 2.01, 21.01], [-9.58, 5.48, 21.6], [-6.28, 0.79, 21.6], [-8.09, 3.38, 21.59], [-9.05, 0.02, 22.27], [-6.19, 6.13, 22.84], [-6.77, 0.59, 23.66], [-9.12, 5.34, 23.59], [-10.95, 2.65, 23.58], [-7.43, 4.12, 24.18], [-7.95, 2.05, 24.42], [-11.04, -0.01, 25.02], [-10.44, 6.0, 25.07], [-9.64, 1.49, 25.53], [-6.18, 4.92, 25.49], [-8.3, 7.46, 25.73], [-9.08, 4.04, 26.05], [-6.94, 0.99, 45.12], [-8.84, 3.14, 45.01], [-8.84, 7.31, 44.8], [-6.94, 5.4, 44.91], [-8.85, 7.16, 42.23], [-6.94, 1.26, 42.25], [-6.94, 5.25, 42.24], [-8.85, 3.39, 42.14], [-6.94, 5.23, 39.54], [-8.85, 7.39, 39.46], [-8.85, 3.35, 39.46], [-6.94, 1.47, 39.37], [-8.85, 3.3, 36.77], [-6.94, 5.46, 36.69], [-6.94, 1.43, 36.69], [-8.85, 7.62, 36.61], [-6.94, 1.38, 34.01], [-8.85, 3.54, 33.93], [-8.85, 7.57, 33.93], [-6.94, 5.7, 33.84], [-8.85, 7.53, 31.25], [-6.92, 1.62, 31.14], [-6.93, 5.66, 31.21], [-8.88, 3.78, 31.15], [-6.93, 5.61, 28.58], [-5.18, 7.81, 28.54], [-5.04, 3.82, 28.42], [-6.92, 1.98, 28.16], [-10.75, 0.99, 45.12], [-1.23, 3.14, 45.01], [-1.23, 7.31, 44.8], [-10.75, 5.4, 44.91], [-1.23, 7.16, 42.23], [-10.75, 1.26, 42.25], [-10.75, 5.25, 42.24], [-1.24, 3.39, 42.14], [-10.75, 5.23, 39.54], [-1.24, 7.39, 39.46], [-1.24, 3.35, 39.46], [-10.75, 1.47, 39.37], [-1.24, 3.3, 36.77], [-10.75, 5.46, 36.69], [-10.75, 1.43, 36.69], [-1.24, 7.62, 36.61], [-10.75, 1.38, 34.01], [-1.24, 3.54, 33.93], [-1.24, 7.57, 33.93], [-10.75, 5.7, 33.84], [-1.23, 7.55, 31.25], [-10.8, 1.63, 31.13], [-10.79, 5.67, 31.12], [-1.21, 3.79, 30.78], [-10.73, 5.75, 28.4], [-8.72, 7.78, 28.48], [-8.78, 3.75, 28.56], [-10.76, 1.91, 27.84], [-3.13, 0.99, 45.12], [-5.04, 3.14, 45.01], [-5.04, 7.31, 44.8], [-3.14, 5.4, 44.91], [-5.04, 7.16, 42.23], [-3.14, 1.26, 42.25], [-3.14, 5.25, 42.24], [-5.04, 3.39, 42.14], [-3.14, 5.23, 39.54], [-5.04, 7.39, 39.46], [-5.04, 3.35, 39.46], [-3.14, 1.47, 39.37], [-5.04, 3.3, 36.77], [-3.14, 5.46, 36.69], [-3.14, 1.43, 36.69], [-5.04, 7.62, 36.61], [-3.14, 1.38, 34.01], [-5.04, 3.54, 33.93], [-5.04, 7.57, 33.93], [-3.14, 5.7, 33.84], [-5.04, 7.53, 31.28], [-3.11, 1.62, 31.09], [-3.1, 5.63, 31.17], [-5.02, 3.76, 31.06], [-3.19, 5.77, 28.6], [-1.27, 7.84, 28.29], [-1.28, 4.08, 27.8], [-3.24, 1.75, 28.1]], "largest_force_eV_per_A": 0.057}, "run_times": ["structure search with the learned potential PET-MAD and D3 (204 atoms): 347 s on 16 vCPUs (AMD EPYC).", "r²SCAN+rVV10 potentials and edges of a bulk crystal in our DFT code (12 atoms): 5 s on 16 vCPUs (AMD EPYC).", "HSE06 band edges of a bulk crystal in our DFT code (12 atoms): 12 s on 16 vCPUs (AMD EPYC).", "r²SCAN+rVV10 potentials and edges of a bulk crystal in our DFT code (4 atoms): 4 s on 16 vCPUs (AMD EPYC).", "HSE06 band edges of a bulk crystal in our DFT code (4 atoms): 17 s on 16 vCPUs (AMD EPYC).", "r²SCAN+rVV10 relaxation of a slab in our DFT code, 2 runs (84 to 204 atoms): 279 to 2,912 s each on 16 vCPUs (Intel Xeon).", "r²SCAN+rVV10 single point of a slab in our DFT code, 2 runs (84 to 204 atoms): 74 to 846 s each on 16 vCPUs (AMD EPYC).", "r²SCAN+rVV10 relaxation of a slab in our DFT code (120 atoms): 52 s on 16 vCPUs (AMD EPYC).", "r²SCAN+rVV10 single point of a slab in our DFT code (120 atoms): 45 s on 16 vCPUs (AMD EPYC)."]}